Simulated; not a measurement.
{"formula": "Fr2Tl2Pb", "space_group": "C2/c", "property": "orbital make-up of the electronic states", "method": {"name": "r²SCAN, with Löwdin's projections of the states", "program": "our DFT code", "known_error": "In our tests on 61 crystals, our DFT code and VASP agreed within 0.05 eV on a centre and 1 point on a share nine times in ten, but another choice of orbitals often changes a share by 10 to 60% of itself, and typically moves a centre by 0.1 eV, or by 0.3 for an early metal's d and 0.7 for a metal's p."}, "notes": ["Our DFT code projects the states on free atoms' orbitals, made orthogonal by Löwdin's method, and our own script averages over energy, so counts and shares are approximate.", "A shell's centre is the mean energy of the middle 80% of its filled states, over all its element's atoms, and its marks are the means around their 10% and 90% points. Its count includes its share of the bonds, so a formally empty shell has one too.", "Energies are from the Fermi level, and states are counted down to −17 eV. A shell may have gaps between its marks, so its centre is a mean and needn't be a level. Weight in a distant band can pull a mark far out, and the centre too.", "Densities of states are of both spins, and are converged to about 5%, except beside narrow peaks and in dips. Those at the Fermi level are averaged over about 0.1 eV, so beside a steep edge they take in its tail.", "The empty d shell of Fr isn't projected on, though those of Ca, Sr and Ba are. So the other atoms' figures take in part of that weight, and can read up to about a fifth higher than they would beside one of those three.", "The rest of the states lies in shells that aren't named, such as most elements' outer s, or in no orbital, as between the atoms. Most metals' empty p shells aren't projected on, so their neighbours' counts and shares take in part of that weight.", "These states are calculated without spin–orbit coupling, which would split Pb 6p and Tl 6p.", "The remaining notes are on the crystal's structure and ground state.", "Nearly all the compounds of Fr from which the hull is built are copies of like elements' compounds, so a missing competing phase is likelier than usual."], "values": {"filled_shells": {"Tl 6s": {"electrons_per_atom": 1.6, "centre_eV": -6.01, "lower_mark_eV": -8.8, "upper_mark_eV": -3.6}, "Tl 6p": {"electrons_per_atom": 1.8, "centre_eV": -2.22, "lower_mark_eV": -8.7, "upper_mark_eV": -0.5}, "Pb 6s": {"electrons_per_atom": 1.7, "centre_eV": -8.06, "lower_mark_eV": -10.0, "upper_mark_eV": -5.4}, "Pb 6p": {"electrons_per_atom": 2.8, "centre_eV": -1.52, "lower_mark_eV": -6.7, "upper_mark_eV": -0.4}}, "states_at_the_fermi_level_per_eV_per_atom": 0.25, "mean_states_per_eV_per_atom_in_ranges_from_the_fermi_level": {"−1.5 to 0 eV": 0.64, "−0.3 to 0 eV": 0.23, "0 to 0.3 eV": 0.32, "0 to 1.5 eV": 0.5}, "shares_at_the_fermi_level_percent": {"Tl 6p": 54, "Pb 6p": 30, "Tl 6s": 5, "Pb 6s": 1, "the rest": 10}, "states_at_the_fermi_level_per_eV_per_atom_of_its_element": {"Tl 6s": 0.031, "Tl 6p": 0.34, "Pb 6s": 0.01, "Pb 6p": 0.38}}, "structure": {"cell": {"a": 13.334, "b": 8.612, "c": 8.775, "beta": 109.24}, "sites": [["Fr", "8f", 0.177, 0.0555, 0.1548], ["Tl", "8f", 0.0644, 0.3692, 0.4374], ["Pb", "4e", 0, 0.6925, 0.25]], "relaxed_in": "r²SCAN", "starting_structure": "a guess, made by putting other elements into another crystal's structure, with its cell estimated from like compounds, by learned potentials and a fit to DFT's volumes"}, "ground_state": {"method": "r²SCAN", "program": "our DFT code", "energy_above_hull_meV_per_atom": 30, "magnetic_order": "none"}, "notes_on_the_results": {"notes": ["Within 1.5 eV of the Fermi level the density of states, per eV and atom and averaged over about 0.1 eV, is highest (1.04) at −0.65 eV. It stays above half of that from −1.78 to −0.43 eV, which reaches beyond those 1.5 eV. Within 1.5 eV of the Fermi level it is lowest (0.22) at −0.10 eV."]}, "run_times": {"this_property": ["Our DFT code, r²SCAN single point with density of states (10 atoms, 5×5×5 k-mesh, 800-point k-mesh for the density of states): 1.8 min on 16 vCPUs (Intel Xeon)."]}}